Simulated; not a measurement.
{"series": "Diffusion of P along the (10-13)[1-210] symmetric tilt boundary of metals", "what_changes": "the host", "about": "These values are gathered from the members' own records, and the series may have further members that aren't given here. A pair of members is compared in the methods that have both. The methods disagree on it if two put it in opposite orders, each by more than any stated margin, and it's otherwise too close to tell if one is within that margin. Signs are counted likewise. A percentage is null where the mean size is within the margin. Agreement between methods doesn't show that they're right.", "quantities": [{"quantity": "activation energy in the easiest direction, in eV", "methods_and_checks": [{"for": ["Co (hcp)"], "about": "Each activation energy counts from the lowest state in its own cell, so a boundary that binds the mover can have a higher one than the crystal and still carry more. H, B, C, N and O were made to travel only as interstitials. This sort missed its lab check, of activation energies in metals. Differences between guests in one metal were off by 0.41 eV, or 148% of their measured size. Differences between metals' self-diffusion were off by 0.50 eV, or 54% of their measured size. Most guests' measurements are of the triple product, which includes segregation, and were compared with the route's top over the guest in the perfect crystal. The median of three of our higher-energy boundaries stood for a polycrystal. Each was taken in its easiest direction, though a real polycrystal needs the harder ones too."}, {"for": ["Ru (hcp)"], "about": "r²SCAN forms and saddles in the DFT code, from a learned potential's search, with the other methods as single points on those structures, scaled to their own lattices. They're at 0 K, with one defect in a small periodic cell. Each activation energy counts from the lowest state in its own cell, so a boundary that binds the mover can have a higher one than the crystal and still carry more. H, B, C, N and O were made to travel only as interstitials. This sort missed its lab check, of activation energies in metals. Differences between guests in one metal were off by 0.41 eV, or 148% of their measured size. Differences between metals' self-diffusion were off by 0.50 eV, or 54% of their measured size. Most guests' measurements are of the triple product, which includes segregation, and were compared with the route's top over the guest in the perfect crystal. The median of three of our higher-energy boundaries stood for a polycrystal. Each was taken in its easiest direction, though a real polycrystal needs the harder ones too."}], "members": [{"member": "Co (hcp)"}, {"member": "Ru (hcp)", "note": "For P as an interstitial, or on a site beside an interstitial Ru atom, at the boundary: in this narrow cell it can travel through its periodic image, by a closed row of displaced atoms or by leaving a part of itself behind, which is no lone defect's route. Such forms, and the hops whose proposed paths do so, were set aside. ", "r²SCAN": 2.81, "PBEsol": 3.04, "RPBE": 2.54}]}, {"quantity": "segregation energy of the lowest state, in eV (negative where it's bound)", "methods_and_checks": [{"for": ["Co (hcp)"], "about": "Each activation energy counts from the lowest state in its own cell, so a boundary that binds the mover can have a higher one than the crystal and still carry more. H, B, C, N and O were made to travel only as interstitials. This sort missed its lab check, of activation energies in metals. Differences between guests in one metal were off by 0.41 eV, or 148% of their measured size. Differences between metals' self-diffusion were off by 0.50 eV, or 54% of their measured size. Most guests' measurements are of the triple product, which includes segregation, and were compared with the route's top over the guest in the perfect crystal. The median of three of our higher-energy boundaries stood for a polycrystal. Each was taken in its easiest direction, though a real polycrystal needs the harder ones too."}, {"for": ["Ru (hcp)"], "about": "r²SCAN forms and saddles in the DFT code, from a learned potential's search, with the other methods as single points on those structures, scaled to their own lattices. They're at 0 K, with one defect in a small periodic cell. Each activation energy counts from the lowest state in its own cell, so a boundary that binds the mover can have a higher one than the crystal and still carry more. H, B, C, N and O were made to travel only as interstitials. This sort missed its lab check, of activation energies in metals. Differences between guests in one metal were off by 0.41 eV, or 148% of their measured size. Differences between metals' self-diffusion were off by 0.50 eV, or 54% of their measured size. Most guests' measurements are of the triple product, which includes segregation, and were compared with the route's top over the guest in the perfect crystal. The median of three of our higher-energy boundaries stood for a polycrystal. Each was taken in its easiest direction, though a real polycrystal needs the harder ones too."}], "members": [{"member": "Co (hcp)"}, {"member": "Ru (hcp)", "note": "For P as an interstitial, or on a site beside an interstitial Ru atom, at the boundary: in this narrow cell it can travel through its periodic image, by a closed row of displaced atoms or by leaving a part of itself behind, which is no lone defect's route. Such forms, and the hops whose proposed paths do so, were set aside. ", "r²SCAN": -1.11, "PBEsol": -1.08, "RPBE": -1.03}]}, {"quantity": "activation energy in the easiest direction less the perfect crystal's, in eV", "methods_and_checks": [{"for": ["Co (hcp)"], "about": "Each activation energy counts from the lowest state in its own cell, so a boundary that binds the mover can have a higher one than the crystal and still carry more. H, B, C, N and O were made to travel only as interstitials. This sort missed its lab check, of activation energies in metals. Differences between guests in one metal were off by 0.41 eV, or 148% of their measured size. Differences between metals' self-diffusion were off by 0.50 eV, or 54% of their measured size. Most guests' measurements are of the triple product, which includes segregation, and were compared with the route's top over the guest in the perfect crystal. The median of three of our higher-energy boundaries stood for a polycrystal. Each was taken in its easiest direction, though a real polycrystal needs the harder ones too."}, {"for": ["Ru (hcp)"], "about": "r²SCAN forms and saddles in the DFT code, from a learned potential's search, with the other methods as single points on those structures, scaled to their own lattices. They're at 0 K, with one defect in a small periodic cell. Each activation energy counts from the lowest state in its own cell, so a boundary that binds the mover can have a higher one than the crystal and still carry more. H, B, C, N and O were made to travel only as interstitials. This sort missed its lab check, of activation energies in metals. Differences between guests in one metal were off by 0.41 eV, or 148% of their measured size. Differences between metals' self-diffusion were off by 0.50 eV, or 54% of their measured size. Most guests' measurements are of the triple product, which includes segregation, and were compared with the route's top over the guest in the perfect crystal. The median of three of our higher-energy boundaries stood for a polycrystal. Each was taken in its easiest direction, though a real polycrystal needs the harder ones too."}], "members": [{"member": "Co (hcp)"}, {"member": "Ru (hcp)", "note": "For P as an interstitial, or on a site beside an interstitial Ru atom, at the boundary: in this narrow cell it can travel through its periodic image, by a closed row of displaced atoms or by leaving a part of itself behind, which is no lone defect's route. Such forms, and the hops whose proposed paths do so, were set aside. ", "r²SCAN": -0.81, "PBEsol": -0.92, "RPBE": -0.81}]}, {"quantity": "activation energy of that mover's dilute flux in the easiest direction less the perfect crystal's, in eV (with the segregation energy counted)", "methods_and_checks": [{"for": ["Co (hcp)"], "about": "Each activation energy counts from the lowest state in its own cell, so a boundary that binds the mover can have a higher one than the crystal and still carry more. H, B, C, N and O were made to travel only as interstitials. This sort missed its lab check, of activation energies in metals. Differences between guests in one metal were off by 0.41 eV, or 148% of their measured size. Differences between metals' self-diffusion were off by 0.50 eV, or 54% of their measured size. Most guests' measurements are of the triple product, which includes segregation, and were compared with the route's top over the guest in the perfect crystal. The median of three of our higher-energy boundaries stood for a polycrystal. Each was taken in its easiest direction, though a real polycrystal needs the harder ones too."}, {"for": ["Ru (hcp)"], "about": "r²SCAN forms and saddles in the DFT code, from a learned potential's search, with the other methods as single points on those structures, scaled to their own lattices. They're at 0 K, with one defect in a small periodic cell. Each activation energy counts from the lowest state in its own cell, so a boundary that binds the mover can have a higher one than the crystal and still carry more. H, B, C, N and O were made to travel only as interstitials. This sort missed its lab check, of activation energies in metals. Differences between guests in one metal were off by 0.41 eV, or 148% of their measured size. Differences between metals' self-diffusion were off by 0.50 eV, or 54% of their measured size. Most guests' measurements are of the triple product, which includes segregation, and were compared with the route's top over the guest in the perfect crystal. The median of three of our higher-energy boundaries stood for a polycrystal. Each was taken in its easiest direction, though a real polycrystal needs the harder ones too."}], "members": [{"member": "Co (hcp)"}, {"member": "Ru (hcp)", "note": "For P as an interstitial, or on a site beside an interstitial Ru atom, at the boundary: in this narrow cell it can travel through its periodic image, by a closed row of displaced atoms or by leaving a part of itself behind, which is no lone defect's route. Such forms, and the hops whose proposed paths do so, were set aside. ", "r²SCAN": -1.92, "PBEsol": -2.0, "RPBE": -1.84}]}]}